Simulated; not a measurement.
{"material": "Fm-3m Cu(111) on Cc Cu₂GeSe₃(010)", "family": "metals on semiconductors and insulators", "design": {"substrate": "Cu2GeSe3", "film": "Cu", "fit": 1}, "method": "One abrupt interface between two stoichiometric slabs in vacuum, at 0 K, with the film strained to the substrate. Each crystal was relaxed beforehand in r²SCAN+rVV10 in VASP. The learned potential PET-MAD ranked its faces and endings, and with D3 chose the arrangement, and but for a ferromagnet set the film's thinning and inner displacements and each slab's far face, which DFT holds as they are. r²SCAN+rVV10 in our DFT code (PAW, 480 eV, dipole correction) relaxed up to 6 Å on each side of the interface, and the same atoms of each slab alone, for up to three pairs of endings. The values are those of the pair with the highest work of separation less what its two cuts cost in the potential. Band edges are those of the unstrained bulk crystals in HSE06, plus any spin–orbit shift from r²SCAN in VASP, lined up by the atoms' potentials in each slab's middle, and followed to the interface along any field there.", "check_against_measurements": {"summary": "The barriers were compared with published measurements on 249 pairs, whatever face was measured and with a pair's two barriers related by its measured gap, and were 0.45 eV off for electrons and 0.53 for holes (root mean square), with the largest misses on wide gaps. Their differences between two substrates under one metal beat predicting none, though for electrons only narrowly without the gaps of over 5 eV, but those between two metals on one substrate didn't: they were 0.44 eV off against 0.38, though 70% of those measured at 0.2 eV or more had the right sign. The works were compared with those of 62 pairs, mostly from liquid drops on ceramics or glass and then raised by 28% (the median by which the solid metals' calculated surface energies exceed their liquids' measured surface tensions), and were 0.76 J/m² too high on average, most of all on nitrides, SiC and diamond, and their differences were worse than predicting none (1.04 against 0.54 J/m²). The dipole is unchecked. Where two metals' barriers were calculated to differ by 0.65 eV or more, the measured difference was typically a third of that, so a ranking of metals is the calculation's, and may not hold in real contacts. The 25 electron barriers that were calculated at 0.6 eV or less, with 1.5 eV or more for holes, were 0.5 eV too low on average. About a fifth of the library was added after this comparison: most of its magnets, ordered alloys and semimetals, every crystal of over 24 atoms, and those with Pr, Nd or a noble gas. Eleven electron barriers with those metals, seven of them Cr's, were then 0.77 eV off, or 0.43 without Cr on BN, which was 2.2 eV too low. Three more were stopped unfinished.", "properties": {"electron barrier": {"bar": "missed, with an error in a change of substrate of 0.63 eV, against a bar of 0.40 and 1.31 for predicting no change", "least_change_taken_as_resolved": "0.65 eV"}, "hole barrier": {"bar": "missed, with an error in a change of substrate of 0.80 eV, against a bar of 0.40 and 1.71 for predicting no change", "least_change_taken_as_resolved": "0.8 eV"}}, "failed": {"a barrier's change between two metals on one substrate": "an error of 0.44 eV, against a bar of 0.40 and 0.38 for predicting no change", "work of separation": "an error in a change of 1.04 J/m², against a bar of 0.45 and 0.54 for predicting no change"}}, "warnings": ["Nothing tests whether the two crystals would react, or whether this interface could be grown. Other faces, endings or oxygen contents can give very different values."], "caution": "Some of these results are doubtful; see the notes after them.", "substrate": {"formula": "Cu2GeSe3", "space_group": "Cc", "lattice_lengths_A": [6.754, 11.783, 6.797], "face": "(010)", "cells_in_the_ending": 1, "outer_planes_before_relaxing": "CuGeSe₂, Cu₂Se₂ at 1.9 Å", "hse06_gap_eV": 0.48, "spin_orbit_coupling_included": true, "bare_ionisation_energy_eV": 5.32, "bare_electron_affinity_eV": 4.84}, "film": {"formula": "Cu", "space_group": "Fm-3m", "lattice_lengths_A": [3.569, 3.569, 3.569], "face": "(111)", "cells_in_the_ending": 1, "outer_planes_before_relaxing": "Cu, Cu at 2.1 Å", "bare_work_function_eV": 4.81}, "fit": "15 cells of Cu(111) on 2 of Cu₂GeSe₃(010), with [1-32] along [001], in 86.7 Å² and 186 atoms; the film is strained by +3.0% and +1.7% in the plane and −1.6% along its normal", "values": {"electron_barrier_eV": -0.06, "hole_barrier_eV": 0.54, "work_of_separation_J_per_m2": 1.69, "shortest_distance_across_A": 2.32, "interface_dipole_eV": 0.03}, "standard_errors": {"electron_barrier_eV": 0.2, "hole_barrier_eV": 0.2}, "definitions": {"electron_barrier_eV": "The substrate's conduction edge less the Fermi level.", "hole_barrier_eV": "The Fermi level less the substrate's valence edge.", "work_of_separation_J_per_m2": "The energy to part the interface into two relaxed slabs, with the film still strained.", "shortest_distance_across_A": "The shortest distance between an atom of the substrate and one of the film.", "interface_dipole_eV": "How far joining raises the film's levels against the substrate's, from where a common vacuum level puts them.", "standard_errors": "Rough allowances for tied endings, a field in a slab or charge in r²SCAN's bands. They aren't statistical, and leave out the method's own error."}, "search": ["the learned potential PET-MAD, with D3's dispersion, relaxed 32 placings, and has a work of separation of 1.85 J/m² for this one", "Cu₂GeSe₃ ends, before relaxing and in one cell of its face, in CuGeSe₂, Cu₂Se₂ at 1.9 Å"], "other_endings": [], "bonding": "shortest distance across 2.32 Å (Cu–Ge, the film's atom first); contacts within 1.17 times their covalent radii and 0.7 Å of both atoms' shortest: Cu–Ge 6.9 per nm² at 2.32–2.81 Å, Cu–Se 12.7 per nm² at 2.41–2.80 Å, Cu–Cu 6.9 per nm² at 2.43–2.68 Å", "structure": {"cell_A": [[2.229, 6.421, 0.0], [-11.28, 6.421, 0.0], [0.0, 0.0, 48.0]], "symbols": "Se Se Cu Ge Cu Se Se Cu Ge Cu Se Se Se Se Cu Ge Cu Se Se Cu Ge Cu Se Se Se Se Cu Ge Cu Se Se Cu Ge Cu Se Se Se Se Cu Ge Cu Se Se Cu Ge Cu Se Se Se Se Cu Ge Cu Se Se Cu Ge Cu Se Se Se Se Cu Ge Cu Se Se Cu Ge Cu Se Se Se Se Cu Ge Cu Se Se Cu Ge Cu Se Se Se Se Cu Ge Cu Se Se Cu Ge Cu Se Se Cu Cu Cu Cu Cu Cu Cu Cu Cu Cu Cu Cu Cu Cu Cu Cu Cu Cu Cu Cu Cu Cu Cu Cu Cu Cu Cu Cu Cu Cu Cu Cu Cu Cu Cu Cu Cu Cu Cu Cu Cu Cu Cu Cu Cu Cu Cu Cu Cu Cu Cu Cu Cu Cu Cu Cu Cu Cu Cu Cu Cu Cu Cu Cu Cu Cu Cu Cu Cu Cu Cu Cu Cu Cu Cu Cu Cu Cu Cu Cu Cu Cu Cu Cu Cu Cu Cu Cu Cu Cu", "substrate_atoms": 96, "positions_from_the_learned_potential_A": [[-4.69, 3.98, 7.15], [-0.18, 7.26, 7.05], [1.72, 6.19, 7.95], [-2.7, 3.0, 7.82], [-1.12, 6.54, 9.15], [-1.23, 4.11, 9.26], [-3.45, 7.29, 9.29], [1.04, 3.29, 9.23], [-0.11, 0.15, 11.19], [-2.28, 3.2, 11.22], [-4.57, 4.08, 11.22], [-0.15, 7.24, 11.23], [-1.28, 4.04, 13.22], [-3.43, 7.28, 13.22], [-1.16, 6.42, 13.23], [0.98, 3.35, 13.25], [2.14, 6.45, 15.14], [-4.59, 4.08, 15.17], [-0.09, 7.29, 15.18], [-2.35, 3.24, 15.21], [-1.28, 6.56, 17.1], [1.1, 3.21, 17.11], [-1.17, 4.07, 17.12], [-3.54, 7.25, 17.12], [-4.66, 4.04, 19.11], [-0.05, 7.28, 19.11], [2.22, 6.42, 19.12], [-2.39, 3.35, 19.14], [-1.24, 6.45, 21.03], [-1.21, 4.08, 21.06], [-3.47, 7.29, 21.07], [1.03, 3.24, 21.1], [-0.13, 0.14, 22.99], [-2.28, 3.21, 23.0], [-4.55, 4.07, 23.01], [-0.17, 7.25, 23.01], [-1.27, 4.06, 24.99], [-3.44, 7.24, 25.03], [-1.17, 6.42, 25.0], [0.99, 3.37, 25.05], [2.05, 6.45, 26.82], [-4.63, 3.99, 27.08], [-0.11, 7.36, 26.89], [-2.36, 3.29, 26.95], [-0.99, 6.7, 28.99], [-10.16, 9.63, 28.88], [-1.16, 4.14, 28.87], [-3.61, 7.06, 28.88], [-9.21, 10.4, 7.15], [-6.94, 7.26, 7.05], [-5.03, 6.19, 7.95], [-7.23, 9.43, 7.82], [-7.88, 6.54, 9.15], [-5.76, 10.53, 9.26], [-10.2, 7.29, 9.29], [-5.72, 3.29, 9.23], [-4.63, 6.58, 11.19], [-6.81, 9.63, 11.22], [-9.09, 10.5, 11.22], [-6.91, 7.24, 11.23], [-5.81, 10.46, 13.22], [-10.19, 7.28, 13.22], [-7.92, 6.42, 13.23], [-5.77, 3.35, 13.25], [-4.61, 6.45, 15.14], [-9.11, 10.5, 15.17], [-6.85, 7.29, 15.18], [-6.88, 9.67, 15.21], [-8.03, 6.56, 17.1], [-3.42, 9.63, 17.11], [-5.69, 10.49, 17.12], [-10.3, 7.25, 17.12], [-9.18, 10.46, 19.11], [-6.81, 7.28, 19.11], [-4.54, 6.42, 19.12], [-6.92, 9.77, 19.14], [-7.99, 6.45, 21.03], [-5.73, 10.5, 21.06], [-10.23, 7.29, 21.07], [-3.5, 9.67, 21.1], [-4.66, 6.56, 22.99], [-6.8, 9.63, 23.0], [-9.07, 10.49, 23.01], [-6.92, 7.25, 23.01], [-5.78, 10.46, 24.97], [-10.18, 7.29, 24.99], [-7.95, 6.4, 24.97], [-5.75, 3.33, 25.07], [-4.71, 6.34, 26.85], [-9.07, 10.52, 26.98], [-6.86, 7.28, 26.86], [-6.89, 9.61, 26.86], [-7.82, 6.63, 28.94], [-3.72, 9.5, 28.87], [-5.93, 10.52, 28.86], [-10.25, 7.22, 28.78], [-0.76, 4.34, 40.95], [0.73, 4.34, 38.95], [-0.03, 3.04, 36.95], [-0.8, 4.32, 34.95], [0.69, 4.3, 32.96], [-0.12, 3.01, 30.97], [-3.02, 5.62, 40.95], [-1.52, 5.62, 38.95], [-2.28, 4.33, 36.95], [-3.05, 5.62, 34.96], [-1.57, 5.59, 32.96], [-2.37, 4.25, 30.95], [-0.77, 6.91, 40.95], [0.72, 6.91, 38.95], [-0.04, 5.61, 36.95], [-0.79, 6.89, 34.95], [0.71, 6.87, 32.93], [-0.04, 5.57, 30.96], [-5.27, 6.91, 40.95], [-3.78, 6.91, 38.95], [-4.54, 5.61, 36.95], [-5.32, 6.9, 34.95], [-3.85, 6.9, 32.97], [-4.57, 5.62, 30.84], [-3.03, 8.19, 40.95], [-1.53, 8.19, 38.95], [-2.29, 6.9, 36.95], [-3.07, 8.18, 34.96], [-1.58, 8.19, 32.98], [-2.35, 6.9, 31.05], [-3.01, 3.05, 40.95], [-1.52, 3.05, 38.95], [-2.27, 1.76, 36.95], [-3.05, 3.05, 34.95], [-1.57, 3.0, 32.95], [-2.35, 1.67, 30.92], [-7.53, 8.19, 40.95], [-6.04, 8.19, 38.95], [-6.79, 6.9, 36.95], [-7.56, 8.17, 34.94], [-6.06, 8.2, 32.93], [-6.82, 6.94, 31.01], [-5.28, 9.48, 40.95], [-3.79, 9.47, 38.95], [-4.55, 8.18, 36.95], [-5.32, 9.47, 34.95], [-3.83, 9.46, 32.95], [-4.57, 8.2, 30.92], [-5.26, 4.34, 40.95], [-3.77, 4.34, 38.95], [-4.53, 3.04, 36.95], [-5.29, 4.33, 34.94], [-3.8, 4.35, 32.92], [-4.56, 3.07, 30.96], [-9.78, 9.48, 40.95], [-8.29, 9.47, 38.95], [-9.05, 8.18, 36.95], [-9.81, 9.45, 34.94], [-8.31, 9.43, 32.91], [-9.09, 8.21, 30.88], [-7.54, 10.76, 40.95], [-6.05, 10.76, 38.95], [-6.8, 9.46, 36.95], [-7.57, 10.74, 34.94], [-6.07, 10.75, 32.95], [-6.87, 9.47, 30.87], [-7.52, 5.62, 40.95], [-6.03, 5.62, 38.95], [-6.79, 4.33, 36.95], [-7.55, 5.61, 34.94], [-6.05, 5.61, 32.93], [-6.76, 4.34, 30.94], [1.49, 5.62, 40.95], [-8.3, 12.04, 38.95], [-9.06, 10.75, 36.95], [1.45, 5.6, 34.95], [-8.35, 12.01, 32.95], [-9.13, 10.71, 30.95], [-9.78, 6.91, 40.95], [-8.28, 6.91, 38.95], [-9.04, 5.61, 36.95], [-9.82, 6.89, 34.95], [-8.35, 6.89, 32.95], [-9.12, 5.56, 30.97], [-0.75, 1.77, 40.95], [-10.54, 8.19, 38.95], [-0.02, 0.48, 36.95], [-0.79, 1.75, 34.95], [-10.58, 8.16, 32.93], [-0.06, 0.42, 30.9]], "relaxed_positions_A": [[-4.69, 3.98, 7.15], [-0.18, 7.26, 7.05], [1.72, 6.19, 7.95], [-2.7, 3.0, 7.82], [-1.12, 6.54, 9.15], [-1.23, 4.11, 9.26], [-3.45, 7.29, 9.29], [1.04, 3.29, 9.23], [-0.11, 0.15, 11.19], [-2.28, 3.2, 11.22], [-4.57, 4.08, 11.22], [-0.15, 7.24, 11.23], [-1.28, 4.04, 13.22], [-3.43, 7.28, 13.22], [-1.16, 6.42, 13.23], [0.98, 3.35, 13.25], [2.14, 6.45, 15.14], [-4.59, 4.08, 15.17], [-0.09, 7.29, 15.18], [-2.35, 3.24, 15.21], [-1.28, 6.56, 17.1], [1.1, 3.21, 17.11], [-1.17, 4.07, 17.12], [-3.54, 7.25, 17.12], [-4.66, 4.04, 19.11], [-0.05, 7.28, 19.11], [2.22, 6.42, 19.12], [-2.39, 3.35, 19.14], [-1.24, 6.45, 21.03], [-1.21, 4.08, 21.06], [-3.47, 7.29, 21.07], [1.03, 3.24, 21.1], [-0.13, 0.14, 22.99], [-2.28, 3.21, 23.0], [-4.55, 4.07, 23.01], [-0.17, 7.25, 23.01], [-1.28, 4.07, 24.97], [-3.44, 7.24, 25.02], [-1.19, 6.44, 24.99], [0.98, 3.37, 25.05], [2.05, 6.45, 26.81], [-4.63, 3.99, 27.07], [-0.11, 7.36, 26.88], [-2.36, 3.29, 26.92], [-0.98, 6.69, 28.99], [-10.17, 9.64, 28.9], [-1.18, 4.15, 28.85], [-3.6, 7.05, 28.88], [-9.21, 10.4, 7.15], [-6.94, 7.26, 7.05], [-5.03, 6.19, 7.95], [-7.23, 9.43, 7.82], [-7.88, 6.54, 9.15], [-5.76, 10.53, 9.26], [-10.2, 7.29, 9.29], [-5.72, 3.29, 9.23], [-4.63, 6.58, 11.19], [-6.81, 9.63, 11.22], [-9.09, 10.5, 11.22], [-6.91, 7.24, 11.23], [-5.81, 10.46, 13.22], [-10.19, 7.28, 13.22], [-7.92, 6.42, 13.23], [-5.77, 3.35, 13.25], [-4.61, 6.45, 15.14], [-9.11, 10.5, 15.17], [-6.85, 7.29, 15.18], [-6.88, 9.67, 15.21], [-8.03, 6.56, 17.1], [-3.42, 9.63, 17.11], [-5.69, 10.49, 17.12], [-10.3, 7.25, 17.12], [-9.18, 10.46, 19.11], [-6.81, 7.28, 19.11], [-4.54, 6.42, 19.12], [-6.92, 9.77, 19.14], [-7.99, 6.45, 21.03], [-5.73, 10.5, 21.06], [-10.23, 7.29, 21.07], [-3.5, 9.67, 21.1], [-4.66, 6.56, 22.99], [-6.8, 9.63, 23.0], [-9.07, 10.49, 23.01], [-6.92, 7.25, 23.01], [-5.78, 10.46, 24.96], [-10.18, 7.29, 24.99], [-7.95, 6.4, 24.96], [-5.75, 3.33, 25.06], [-4.71, 6.34, 26.84], [-9.08, 10.52, 26.97], [-6.87, 7.28, 26.85], [-6.89, 9.61, 26.85], [-7.83, 6.62, 28.94], [-3.71, 9.5, 28.88], [-5.93, 10.51, 28.85], [-10.26, 7.22, 28.77], [-0.75, 4.34, 40.99], [0.74, 4.34, 39.0], [-0.02, 3.04, 37.0], [-0.79, 4.32, 34.98], [0.69, 4.3, 32.98], [-0.11, 3.0, 30.98], [-3.01, 5.62, 40.99], [-1.52, 5.62, 39.0], [-2.27, 4.33, 37.0], [-3.05, 5.61, 34.99], [-1.56, 5.58, 32.98], [-2.37, 4.24, 30.95], [-0.76, 6.91, 40.99], [0.73, 6.9, 39.0], [-0.03, 5.61, 37.0], [-0.78, 6.89, 34.98], [0.71, 6.87, 32.94], [-0.02, 5.56, 30.97], [-5.26, 6.91, 40.99], [-3.77, 6.9, 39.0], [-4.53, 5.61, 37.0], [-5.31, 6.9, 34.98], [-3.84, 6.9, 32.97], [-4.57, 5.62, 30.86], [-3.02, 8.19, 40.99], [-1.52, 8.19, 39.0], [-2.28, 6.9, 37.0], [-3.06, 8.19, 34.99], [-1.57, 8.18, 32.99], [-2.34, 6.89, 31.05], [-3.0, 3.05, 40.99], [-1.51, 3.05, 39.0], [-2.27, 1.76, 37.0], [-3.04, 3.05, 34.98], [-1.57, 3.0, 32.96], [-2.34, 1.67, 30.92], [-7.52, 8.19, 40.99], [-6.03, 8.19, 39.0], [-6.79, 6.9, 37.0], [-7.55, 8.17, 34.97], [-6.06, 8.2, 32.94], [-6.82, 6.95, 31.0], [-5.27, 9.47, 40.99], [-3.78, 9.47, 39.0], [-4.54, 8.18, 37.0], [-5.31, 9.47, 34.98], [-3.83, 9.46, 32.96], [-4.58, 8.2, 30.92], [-5.26, 4.34, 40.99], [-3.76, 4.34, 39.0], [-4.52, 3.04, 37.0], [-5.28, 4.33, 34.97], [-3.8, 4.34, 32.93], [-4.55, 3.05, 30.98], [-9.78, 9.47, 40.99], [-8.28, 9.47, 39.0], [-9.04, 8.18, 37.0], [-9.8, 9.45, 34.97], [-8.31, 9.43, 32.92], [-9.08, 8.22, 30.89], [-7.53, 10.76, 40.99], [-6.04, 10.76, 39.0], [-6.8, 9.46, 37.0], [-7.57, 10.73, 34.97], [-6.07, 10.75, 32.96], [-6.86, 9.48, 30.88], [-7.51, 5.62, 40.99], [-6.02, 5.62, 39.0], [-6.78, 4.33, 37.0], [-7.54, 5.61, 34.98], [-6.05, 5.61, 32.94], [-6.75, 4.34, 30.94], [1.49, 5.62, 40.99], [-8.29, 12.04, 39.0], [-9.05, 10.75, 37.0], [1.46, 5.6, 34.98], [-8.35, 12.01, 32.96], [-9.12, 10.71, 30.96], [-9.77, 6.91, 40.99], [-8.28, 6.9, 39.0], [-9.03, 5.61, 37.0], [-9.81, 6.89, 34.99], [-8.35, 6.89, 32.96], [-9.12, 5.56, 30.99], [-0.74, 1.77, 40.99], [-10.53, 8.19, 39.0], [-0.01, 0.47, 37.0], [-0.78, 1.75, 34.98], [-10.58, 8.16, 32.94], [-0.06, 0.41, 30.9]], "largest_force_eV_per_A": 0.023}, "notes_on_the_results": {"known_limit": "Against measurements of liquid metals on crystals with a gap, this method's works of separation did worse than predicting no change. They are those of ideal, clean faces, and can be many times the measured ones, above all on diamond, SiC and nitrides. Our DFT code often warns that a k-mesh, which is shifted off Γ, lacks the crystal's symmetry. For 107 bulk crystals with that warning, the HSE06 gaps were within 0.1 eV of VASP's. Its effect on the slabs is untested. ", "warnings": ["The Fermi level has reached r²SCAN's own conduction band, whose carriers hold it back, so the barriers are less sure. The edges are read just behind the relaxed atoms.", "A negative barrier's size isn't reliable, since the edges were corrected after the charge had settled, and the k-mesh misses the band's extremum. It means that there is little or no barrier, and that the other is about the gap."]}, "run_times": ["structure search with the learned potential PET-MAD and D3 (186 atoms): 233 s on 16 vCPUs (AMD EPYC).", "r²SCAN+rVV10 potentials and edges of a bulk crystal in our DFT code (12 atoms): 21 s on 16 vCPUs (AMD EPYC).", "HSE06 band edges of a bulk crystal in our DFT code (12 atoms): 28 s on 16 vCPUs (AMD EPYC).", "r²SCAN+rVV10 relaxation of a slab in our DFT code, 3 runs (90 to 186 atoms): 142 to 840 s each on 16 vCPUs (AMD EPYC).", "r²SCAN+rVV10 single point of a slab in our DFT code (186 atoms): 1,117 s on 60 vCPUs (Intel Xeon).", "r²SCAN+rVV10 single point of a slab in our DFT code, 2 runs (90 to 96 atoms): 233 to 346 s each on 16 vCPUs (AMD EPYC, Intel Xeon)."]}